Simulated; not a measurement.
{"subject": "Diffusion of the Si interstitial along the coincidence interface of Si-terminated CoSi2(111) with Ti(0001)", "series": ["Interstitials diffusing along the coincidence interface of Si-terminated CoSi2(111) with Ti(0001), in which the moving element changes", "Diffusion of the Si interstitial along interfaces of CoSi2 (fluorite), in which the liner or cap changes"], "method": "Plane-wave PAW r²SCAN, at a cutoff of 510 eV, with no spin–orbit coupling, zero-point energy, tunnelling or entropy. The periodic cell has 153 sites and one defect, 9.9 Å from its images. Its size is fixed, as are the atoms at its second interface, 15.2 Å away through the CoSi2 and 9.3 Å on the other side. The perfect crystal's cell has 96 sites, and meshes that are about as dense. The perfect crystal's lowest form was also relaxed in r²SCAN in a cell of 324 sites. That changes its lowest energy by -0.23 eV in r²SCAN, and the segregation energies count from there. PBEsol and RPBE take r²SCAN's change. The perfect crystal's barriers are still the smaller cell's. A learned potential proposed the defect's forms and the hops between them, some of several atoms at once, from 4.5 Å into the CoSi2, where heights are negative, to 1.0 Å beyond the interface. An optimiser of ours then relaxed on r²SCAN's forces the forms that might be lowest, and the forms and saddles of the lowest routes, aiming at 0.03 eV/Å, on 4 k-points and with a Gaussian smearing of 0.25 eV. Those runs had no spin. Hops in which atoms pass from site to site in a ring round the cell, or that take an antisite about half its width from the rest of the defect, were left out. Each relaxed hop was traced from end to end, in steps that move no atom by more than about 1 Å, so a short one may have no points but its ends and its top. No frequencies were calculated. Each energy is a single point on 30 k-points, with a search for lower electronic states, extrapolated from a smearing of 0.15 eV. There the program solves a few k-points and interpolates to the rest, and the search's trials take a coarser mesh. The other methods are such single points on r²SCAN's deciding structures, on 30 k-points, scaled to their own volume of CoSi2: PBEsol (390 eV, lengths × 0.9993) and RPBE (390 eV, lengths × 1.0144). Lengths, charges and moments are r²SCAN's. A route is a chain of hops that carries the defect on without end, at least partly along the named direction, and its migration barrier is its highest point over that defect's lowest form. Forms with Si on the other element's site, beside an extra atom of that, were sought too, and a barrier counts from one if it's lowest. Hops to them weren't sought systematically, though any that turned up count, and that atom wasn't followed away. The clean interface has the crystal's composition, and a strongly bound defect may mean that a real one doesn't. Each migration barrier counts from the lowest state in its own cell, so where the interface binds the mover it can have a higher one than the crystal and still carry more.", "known_errors": "In random cases without a gap, a second search, twice as hard and on another potential, changed the easiest direction's value by 0.03 eV on average (2% of the mean value), and by over 0.1 eV in 4 of 32, and the other direction's by 0.02 eV on average (1% of the mean value), and by over 0.1 eV in 3 of 32. In tests, mostly of metals' grain boundaries, a new search in a cell of about twice the area changed the easiest direction's value by 0.15 eV on average (8% of the mean value), and by over 0.1 eV in 7 of 12, and the other direction's by 0.13 eV on average (6% of the mean value), and by over 0.1 eV in 3 of 11. One ordered boundary or interface at 0 K isn't a real one, which is more disordered and has many routes. ", "lab_check": "This sort missed its lab check, of activation energies along wires' interfaces. Differences between liners or caps were off by 0.39 eV, or 128% of their measured size. Real liners and caps are often amorphous, and ours are crystals.", "clean_interface": {"method": "r²SCAN", "surface_cells_of_wire_and_partner": [7, 12], "angle_between_their_shortest_lattice_vectors_deg": 10.9, "wire_strain_percent": 0, "partner_principal_strains_percent": [-2.2, -2.2], "wire_thickness_A": 15.2, "partner_thickness_A": 9.3, "wire_atoms_in_a_full_layer": 21, "wire_atoms_added_at_the_interface": 0, "wires_outer_layers": [{"atoms": 21, "spacing_from_the_partners_first_layer_A": 2.54}], "pairs_across_the_interface": {"Co-Ti": {"shortest_A": 2.64, "within_3.43_A": {"pairs_per_nm2": 22.2, "mean_A": 2.83}}, "Si-Ti": {"shortest_A": 2.46, "within_3.25_A": {"pairs_per_nm2": 37.4, "mean_A": 2.69}}}, "a_layer_of_the_wire": "It has 3 planes, over which its values are means. The outermost plane is 1.81 Å from the partner's first layer.", "work_of_separation_J_m2": 4.07, "work_of_parting_one_layer_within_the_wire_J_m2": 3.36, "partner": "Every layer of it has distorted, by 0.51 to 0.93 Å.", "doubts": ["Some of these results are doubtful; see the notes after them."], "found_by": "learned potentials' searches over translations and the number of the wire's formula units, with the lowest forms relaxed in r²SCAN. The orientation and termination were chosen, and the interface was kept sharp.", "notes_on_the_results": {"doubts": ["It has an electronic state 0.18 eV a cell below the one in which it was relaxed."]}}, "doubts": ["Some of these results are doubtful; see the notes after them."], "in_the_perfect_crystal": [{"defect": "the Si interstitial", "searched": {"PET-MAD": {"starts": 61, "forms": 1, "paths": 4}, "r²SCAN": {"forms": 4, "paths": 1}}, "forms": [{"form": "A", "antisites": ["Si on Co"], "atoms_between_sites": ["Co"], "Si_atom_farthest_off_a_site": {"neighbours_A": {"Si": [2.44, 2.45, 2.45, 2.45, 2.45, 2.46, 2.46, 2.46]}, "next_atom_beyond_those_A": 3.72, "Voronoi_volume_A3": 12.7, "from_the_nearest_Si_site_A": 2.3, "Bader_charge_e": -0.79}, "host_atoms_well_off_their_sites": 2, "over_the_lowest_form_eV": {"r²SCAN": 0.0}}, {"form": "B", "antisites": ["Si on Co"], "atoms_between_sites": ["Co"], "Si_atom_farthest_off_a_site": {"neighbours_A": {"Co": [2.23], "Si": [2.41, 2.41, 2.41, 2.42, 2.58, 2.58, 2.59, 2.59]}, "next_atom_beyond_those_A": 3.72, "Voronoi_volume_A3": 12.5, "from_the_nearest_Si_site_A": 2.28, "Bader_charge_e": -0.43}, "host_atoms_well_off_their_sites": 2, "over_the_lowest_form_eV": {"r²SCAN": 0.09}}, {"form": "C", "atoms_between_sites": ["Si"], "Si_atom_farthest_off_a_site": {"neighbours_A": {"Si": [2.47, 2.47, 2.47, 2.47, 2.47, 2.48, 2.48, 2.48], "Co": [2.54, 2.54, 2.54, 2.54, 2.54, 2.55]}, "next_atom_beyond_those_A": 4.4, "Voronoi_volume_A3": 10.5, "from_the_nearest_Si_site_A": 2.3, "Bader_charge_e": 0.46}, "host_atoms_well_off_their_sites": 1, "over_the_lowest_form_eV": {"r²SCAN": 0.97}}], "main_hops": [{"hop": 1, "between_forms": ["C", "C"], "atoms_that_move_A": [["Si", 2.25], ["Si", 2.25]], "Si_at_the_top": {"neighbours_A": {"Co": [2.12, 2.23, 2.23], "Si": [2.2, 2.3, 2.3]}, "next_atom_beyond_those_A": 2.6, "Voronoi_volume_A3": 11.8}, "top_over_its_two_ends_eV": {"r²SCAN": [2.06, 2.06]}, "top_over_the_lowest_form_eV": {"r²SCAN": 3.03}}], "lowest_route_in_any_direction": {"hops_in_a_repeat": 1, "repeat_A": 3.76, "highest_hop": 1, "migration_barrier_eV": {"r²SCAN": 3.03, "PBEsol": 2.78, "RPBE": 2.61}}}], "at_the_interface": [{"defect": "the Si interstitial", "searched": {"PET-MAD": {"starts": 255, "paths": 82}, "r²SCAN": {"paths": 6, "further_tops_looked_at": 5}}, "main_hops": [{"hop": 1, "between_forms": ["A", "C"], "atoms_that_move_A": [["Si", 2.77], ["Ti", 1.66], ["Ti", 1.43], ["Si", 1.17], ["Si", 1.02], ["Ti", 1.01], ["Ti", 0.99], ["Ti", 0.98], ["Ti", 0.82]], "Si_at_the_top": {"height_A": -0.09, "neighbours_A": {"Co": [2.19], "Si": [2.4, 2.42, 2.66], "Ti": [2.42, 2.43, 2.55, 2.8]}, "next_atom_beyond_those_A": 2.98, "Voronoi_volume_A3": 13.0, "moment_muB": -0.01}, "top_over_its_two_ends_eV": {"r²SCAN": [1.22, 0.15]}, "top_over_the_lowest_form_eV": {"r²SCAN": 1.22}}, {"hop": 2, "between_forms": ["B", "D"], "atoms_that_move_A": [["Si", 1.01], ["Si", 0.99], ["Ti", 0.89]], "Si_at_the_top": {"height_A": -0.5, "neighbours_A": {"Co": [2.22, 2.3], "Si": [2.33, 2.48], "Ti": [2.42, 2.55, 2.68]}, "next_atom_beyond_those_A": 2.92, "Voronoi_volume_A3": 13.1, "moment_muB": -0.01}, "top_over_its_two_ends_eV": {"r²SCAN": [0.24, 0.11]}, "top_over_the_lowest_form_eV": {"r²SCAN": 1.31}}, {"hop": 3, "between_forms": ["B", "D"], "atoms_that_move_A": [["Si", 1.19], ["Si", 1.05]], "Si_at_the_top": {"height_A": -0.54, "neighbours_A": {"Co": [2.21, 2.28], "Si": [2.37, 2.41, 2.85, 2.87], "Ti": [2.41, 2.59, 2.75, 2.77]}, "next_atom_beyond_those_A": 3.42, "Voronoi_volume_A3": 12.8, "moment_muB": -0.01}, "top_over_its_two_ends_eV": {"r²SCAN": [0.26, 0.13]}, "top_over_the_lowest_form_eV": {"r²SCAN": 1.33}}, {"hop": 4, "between_forms": ["C", "D"], "atoms_that_move_A": [["Si", 1.05], ["Si", 0.99], ["Ti", 0.97], ["Si", 0.85]], "Si_at_the_top": {"height_A": -0.45, "neighbours_A": {"Co": [2.33, 2.34, 2.47], "Si": [2.36, 2.8], "Ti": [2.49, 2.53, 2.75, 2.82]}, "next_atom_beyond_those_A": 2.99, "Voronoi_volume_A3": 13.3, "moment_muB": 0.0}, "top": "A saddle that converged only to 0.17 eV/Å.", "top_over_its_two_ends_eV": {"r²SCAN": [0.28, 0.15]}, "top_over_the_lowest_form_eV": {"r²SCAN": 1.35}}], "lowest_route_along_[-101]": {"hops_in_a_repeat": 7, "repeat_A": {"[-101]": 1.88, "[1-21]": 9.76}, "highest_hop": 4}, "lowest_route_along_[1-21]": {"hops_in_a_repeat": 7, "repeat_A": {"[-101]": 1.88, "[1-21]": 9.76}, "highest_hop": 4}}], "result": {"in the perfect crystal": {"migration_barrier_eV": {"r²SCAN": 3.03, "PBEsol": 2.78, "RPBE": 2.61}}, "segregation_energy_eV_negative_if_bound": {"r²SCAN": -1.11, "PBEsol": -1.22, "RPBE": -1.14}, "with_the_segregation_energy_counted": {"about": "That difference plus the segregation energy is the change in the activation energy of the flux that this defect carries, while it's dilute and in equilibrium with the perfect crystal. A strongly bound one soon fills its sites, and then gains less. Another defect may carry more."}, "log10_rates": {"about": "The common logarithm of (kT/h) exp(−E/kT), per second, with that migration barrier as E. The prefactor is assumed, and entropies and correlation are left out, so it may be off by a few powers of ten. It's for a defect that is already there.", "at_100_C": {"perfect crystal": {"r²SCAN": -28.0, "PBEsol": -24.7, "RPBE": -22.4, "spread": 5.6}}, "at_400_C": {"perfect crystal": {"r²SCAN": -9.5, "PBEsol": -7.7, "RPBE": -6.4, "spread": 3.1}}}}, "structures": {"of": "the Si interstitial, at the interface, relaxed in r²SCAN", "cell_A": [[9.3964, 3.255, 0.0], [-7.5171, 6.51, 0.0], [0.0, 0.0, 24.5495]], "interface_at_z_A": 12.27, "symbols": "Co Co Co Co Co Co Co Ti Ti Ti Ti Ti Ti Ti Ti Ti Ti Ti Ti Si Si Si Si Si Si Si Si Si Si Si Si Si Si Co Co Co Co Co Co Co Co Co Co Co Co Co Co Co Co Co Co Co Co Co Co Co Co Co Co Co Co Ti Ti Ti Ti Ti Ti Ti Ti Ti Ti Ti Ti Ti Ti Ti Ti Ti Ti Ti Ti Ti Ti Ti Ti Ti Ti Ti Ti Ti Ti Ti Ti Ti Ti Ti Ti Si Si Si Si Si Si Si Si Si Si Si Si Si Si Si Si Si Si Si Si Si Si Si Si Si Si Si Si Si Si Si Si Si Si Si Si Si Si Si Si Si Si Si Si Si Si Si Si Si Si Si Si Si Si Si Si Si", "lowest_form_A": [[-0.02, 8.79, 22.92], [5.71, 5.49, 22.81], [-5.71, 5.36, 22.92], [0.1, 2.15, 22.92], [-1.88, 5.43, 22.82], [3.78, 2.09, 22.81], [1.8, 5.47, 22.81], [1.88, 1.01, 20.95], [-2.58, 3.98, 19.99], [-2.79, 6.77, 19.99], [3.94, 2.81, 20.15], [0.18, 2.94, 20.34], [-0.26, 5.55, 19.99], [-0.75, 8.46, 20.34], [2.34, 4.96, 20.15], [1.81, 7.65, 20.95], [7.6, 4.39, 20.95], [5.0, 5.27, 20.15], [-5.06, 4.9, 20.34], [0.0, 0.01, 22.32], [-1.72, 3.3, 22.28], [-3.8, 6.37, 22.28], [1.96, 3.3, 22.22], [-0.1, 6.63, 22.28], [5.57, 3.31, 22.22], [3.75, 6.43, 22.22], [7.54, 4.41, 23.76], [-3.76, 4.34, 23.73], [1.92, 1.04, 23.76], [0.01, 4.34, 23.73], [-1.88, 7.61, 23.73], [3.76, 4.35, 23.66], [1.82, 7.59, 23.76], [1.86, 7.6, 1.44], [7.52, 4.38, 1.44], [-3.75, 4.36, 1.43], [1.9, 1.1, 1.44], [-0.0, 4.36, 1.43], [-1.88, 7.61, 1.43], [3.76, 4.36, 1.36], [3.76, 6.53, 4.47], [0.01, 0.03, 4.47], [-1.87, 3.29, 4.5], [-3.75, 6.54, 4.48], [1.89, 3.29, 4.46], [-0.0, 6.55, 4.5], [5.64, 3.3, 4.47], [5.63, 5.5, 7.56], [-5.61, 5.46, 7.51], [0.03, 2.2, 7.51], [-1.88, 5.48, 7.58], [3.78, 2.22, 7.53], [1.86, 5.45, 7.53], [-0.01, 8.78, 7.53], [7.56, 4.73, 10.76], [-3.76, 4.41, 10.76], [1.91, 1.08, 10.62], [-0.12, 4.24, 10.69], [-1.79, 7.74, 10.7], [3.76, 4.36, 10.64], [1.82, 7.69, 10.51], [-5.76, 5.46, 12.35], [0.22, 2.01, 12.74], [-1.5, 6.52, 13.12], [5.0, 2.59, 13.4], [2.74, 1.3, 13.38], [0.43, 4.64, 13.22], [0.06, 8.61, 12.36], [3.05, 4.29, 13.4], [1.87, 6.84, 13.36], [0.02, -0.43, 14.21], [7.21, 4.45, 13.47], [5.24, 5.85, 12.73], [1.72, 0.62, 15.86], [-1.94, 3.78, 14.86], [-2.99, 6.55, 15.39], [3.43, 2.73, 15.76], [0.75, 3.09, 15.4], [-0.11, 5.96, 15.56], [6.79, 2.08, 15.24], [2.66, 5.53, 15.72], [1.99, 8.32, 16.48], [8.21, 4.28, 16.08], [5.44, 4.67, 15.48], [4.37, 7.65, 15.12], [-4.53, 6.06, 17.92], [-1.0, 2.78, 17.88], [-1.87, 5.36, 17.68], [-2.46, 8.14, 17.64], [1.9, 2.04, 18.26], [1.09, 4.61, 17.75], [0.2, 7.51, 18.05], [3.87, 4.38, 17.88], [2.94, 6.87, 18.28], [0.05, -0.01, 18.98], [6.67, 3.84, 18.24], [-3.75, 3.33, 17.45], [-5.64, 5.42, 0.68], [0.03, 2.19, 0.68], [-1.88, 5.44, 0.63], [3.77, 2.17, 0.63], [1.87, 5.44, 0.63], [-0.01, 8.72, 0.68], [5.65, 5.45, 0.63], [0.0, 0.02, 2.18], [-1.88, 3.29, 2.2], [-3.74, 6.52, 2.19], [1.89, 3.28, 2.17], [-0.01, 6.52, 2.21], [5.63, 3.28, 2.18], [3.76, 6.52, 2.18], [-3.75, 4.37, 3.72], [1.89, 1.11, 3.72], [0.0, 4.38, 3.73], [-1.88, 7.64, 3.72], [3.76, 4.37, 3.68], [1.88, 7.62, 3.73], [7.53, 4.38, 3.73], [-5.63, 5.45, 5.22], [0.01, 2.2, 5.22], [-1.87, 5.46, 5.26], [3.77, 2.21, 5.23], [1.88, 5.45, 5.23], [0.0, 8.73, 5.23], [5.64, 5.47, 5.25], [-1.87, 3.31, 6.78], [-3.74, 6.56, 6.76], [1.9, 3.29, 6.75], [-0.01, 6.58, 6.78], [5.63, 3.33, 6.76], [3.75, 6.54, 6.76], [0.02, 0.04, 6.75], [-3.74, 4.4, 8.34], [1.92, 1.12, 8.28], [-0.02, 4.36, 8.3], [-1.87, 7.65, 8.32], [3.77, 4.38, 8.29], [1.87, 7.64, 8.23], [7.52, 4.46, 8.33], [0.1, 2.21, 9.73], [-1.9, 5.49, 9.84], [3.79, 2.22, 9.78], [1.84, 5.39, 9.76], [-0.01, 8.83, 9.72], [5.62, 5.56, 9.81], [-5.6, 5.45, 9.72], [-1.84, 3.54, 12.1], [-3.64, 6.66, 11.3], [1.94, 3.24, 11.3], [0.11, 6.42, 11.16], [5.74, 3.52, 11.22], [3.53, 6.5, 11.17], [-0.06, 0.12, 11.13], [-3.5, 5.03, 13.22]], "top_of_the_easiest_route_A": [[-0.02, 8.79, 22.92], [5.71, 5.49, 22.81], [-5.71, 5.36, 22.92], [0.1, 2.15, 22.92], [-1.88, 5.43, 22.82], [3.78, 2.09, 22.81], [1.8, 5.47, 22.81], [1.88, 1.01, 20.95], [-2.58, 3.98, 19.99], [-2.79, 6.77, 19.99], [3.94, 2.81, 20.15], [0.18, 2.94, 20.34], [-0.26, 5.55, 19.99], [-0.75, 8.46, 20.34], [2.34, 4.96, 20.15], [1.81, 7.65, 20.95], [7.6, 4.39, 20.95], [5.0, 5.27, 20.15], [-5.06, 4.9, 20.34], [0.0, 0.01, 22.32], [-1.72, 3.3, 22.28], [-3.8, 6.37, 22.28], [1.96, 3.3, 22.22], [-0.1, 6.63, 22.28], [5.57, 3.31, 22.22], [3.75, 6.43, 22.22], [7.54, 4.41, 23.76], [-3.76, 4.34, 23.73], [1.92, 1.04, 23.76], [0.01, 4.34, 23.73], [-1.88, 7.61, 23.73], [3.76, 4.35, 23.66], [1.82, 7.59, 23.76], [1.87, 7.59, 1.45], [7.52, 4.38, 1.44], [-3.75, 4.35, 1.43], [1.9, 1.09, 1.44], [0.0, 4.36, 1.43], [-1.88, 7.6, 1.43], [3.76, 4.36, 1.36], [3.76, 6.53, 4.48], [0.01, 0.02, 4.5], [-1.86, 3.28, 4.5], [-3.75, 6.51, 4.47], [1.88, 3.28, 4.45], [-0.0, 6.54, 4.5], [5.66, 3.29, 4.45], [5.66, 5.49, 7.54], [-5.63, 5.45, 7.56], [0.03, 2.2, 7.57], [-1.87, 5.45, 7.6], [3.79, 2.17, 7.37], [1.86, 5.44, 7.54], [-0.0, 8.71, 7.56], [7.58, 4.36, 10.64], [-3.81, 4.44, 10.8], [1.99, 1.2, 10.72], [-0.1, 4.33, 10.73], [-1.86, 7.64, 10.8], [3.78, 4.31, 10.46], [1.92, 7.63, 10.66], [-5.69, 5.39, 12.66], [-0.11, 2.33, 12.52], [-1.63, 5.36, 12.82], [5.07, 1.79, 13.66], [2.31, 1.62, 13.41], [0.96, 4.5, 13.62], [0.02, 8.64, 12.47], [3.74, 4.44, 13.24], [1.87, 6.85, 13.39], [-0.12, 0.09, 14.18], [7.01, 4.56, 13.58], [5.49, 6.7, 13.34], [1.8, 0.56, 15.96], [-1.86, 3.71, 15.24], [-3.22, 6.1, 15.12], [3.33, 2.85, 15.66], [0.62, 2.79, 15.5], [-0.42, 6.14, 15.33], [6.75, 2.26, 15.46], [2.72, 5.48, 15.61], [1.74, 8.05, 16.09], [8.31, 4.12, 16.42], [5.41, 4.65, 15.58], [4.15, 7.7, 15.41], [-4.61, 6.03, 17.98], [-1.1, 2.71, 18.04], [-1.89, 5.38, 17.67], [-2.72, 7.99, 17.41], [1.87, 2.15, 18.21], [0.91, 4.78, 17.52], [0.07, 7.5, 17.98], [3.76, 4.38, 17.92], [2.84, 6.97, 18.26], [0.03, -0.02, 18.96], [6.43, 3.74, 18.19], [-3.77, 3.3, 17.5], [-5.64, 5.41, 0.68], [0.03, 2.19, 0.68], [-1.88, 5.44, 0.63], [3.77, 2.17, 0.63], [1.87, 5.44, 0.63], [-0.01, 8.71, 0.68], [5.65, 5.45, 0.63], [0.01, 0.01, 2.2], [-1.87, 3.28, 2.21], [-3.74, 6.51, 2.19], [1.89, 3.27, 2.17], [-0.01, 6.52, 2.2], [5.64, 3.28, 2.17], [3.76, 6.52, 2.19], [-3.75, 4.34, 3.72], [1.88, 1.1, 3.73], [0.0, 4.37, 3.72], [-1.87, 7.61, 3.72], [3.77, 4.37, 3.68], [1.88, 7.62, 3.74], [7.54, 4.37, 3.73], [-5.63, 5.44, 5.25], [0.02, 2.19, 5.26], [-1.87, 5.44, 5.27], [3.77, 2.19, 5.14], [1.88, 5.44, 5.24], [0.0, 8.71, 5.25], [5.65, 5.45, 5.24], [-1.85, 3.29, 6.79], [-3.74, 6.49, 6.75], [1.88, 3.28, 6.74], [-0.0, 6.54, 6.79], [5.67, 3.31, 6.74], [3.76, 6.54, 6.78], [0.0, 0.02, 6.79], [-3.76, 4.39, 8.39], [1.9, 1.1, 8.32], [-0.01, 4.36, 8.37], [-1.84, 7.61, 8.35], [3.77, 4.36, 8.2], [1.89, 7.62, 8.33], [7.53, 4.38, 8.32], [0.06, 2.2, 9.8], [-1.92, 5.49, 9.88], [3.79, 2.16, 9.48], [1.87, 5.45, 9.78], [0.0, 8.71, 9.8], [5.65, 5.49, 9.77], [-5.61, 5.5, 9.83], [-2.07, 3.22, 11.36], [-3.64, 6.53, 11.82], [1.86, 3.51, 11.42], [0.13, 6.44, 11.32], [5.7, 3.77, 11.64], [3.72, 6.41, 11.33], [0.08, 0.06, 11.29], [3.87, 2.37, 11.68]]}, "notes_on_the_results": {"doubts": ["For the Si interstitial, at the interface: the host can rebuild around it into a structure that is 1.02 eV lower in r²SCAN, at the relaxations' settings. That was set aside, so its forms here are only metastable, and a route through rebuilt ones might have a lower top.", "For the Si interstitial, at the interface: in r²SCAN, the cell without the defect is magnetic, which may be an artefact.", "For the Si interstitial, at the interface: it probably lies lower just beyond the searched zone, so it may not stay at the interface.", "For the Si interstitial, at the interface: the final single point at its lowest form is magnetic, which lowers it by 0.20 eV in r²SCAN, and it wasn't relaxed in that state.", "For the Si interstitial, at the interface: the final single point at its highest point along [-101] is magnetic, which lowers it by 0.21 eV in r²SCAN, and it wasn't relaxed in that state.", "For the Si interstitial, at the interface: the final single point at its highest point along [1-21] is magnetic, which lowers it by 0.21 eV in r²SCAN, and it wasn't relaxed in that state.", "For the Si interstitial, in the perfect crystal: its lowest form has an atom on another element's site, and might come apart."]}, "run_times": ["search for forms and paths on the learned potential PET-MAD (154 atoms): 4,201 s on 16 vCPUs (AMD EPYC).", "r²SCAN relaxations of forms, paths and saddles in the DFT code, 23 runs (97 to 154 atoms): 170 to 9,941 s each on 8 vCPUs (AMD EPYC, AMD EPYC 9755, Intel Xeon).", "search for forms and paths on the learned potential PET-MAD, 9 runs (97 to 154 atoms): 2 to 780 s each on 8 vCPUs (AMD EPYC, Intel Xeon).", "r²SCAN single point, with a search for lower electronic states, in the DFT code, 12 runs (154 atoms): 5,133 to 25,995 s each on 16 vCPUs (AMD EPYC, Intel Xeon).", "PBEsol stresses of the perfect crystal, for its lattice, in the DFT code (3 atoms): 6 s on 16 vCPUs (AMD EPYC).", "PBEsol single point, with a search for lower electronic states, in the DFT code, 3 runs (154 atoms): 25 to 37 s each on one H100.", "RPBE stresses of the perfect crystal, for its lattice, in the DFT code (3 atoms): 6 s on 16 vCPUs (AMD EPYC).", "RPBE single point, with a search for lower electronic states, in the DFT code, 3 runs (154 atoms): 28 to 44 s each on one H100.", "r²SCAN single point, with a search for lower electronic states, in the DFT code (153 atoms): 238 s on one H200.", "PBEsol single point, with a search for lower electronic states, in the DFT code (153 atoms): 509 s on 16 vCPUs (AMD EPYC).", "RPBE single point, with a search for lower electronic states, in the DFT code (153 atoms): 540 s on 16 vCPUs (AMD EPYC).", "r²SCAN single point, with a search for lower electronic states, in the DFT code, 6 runs (96 to 97 atoms): 333 to 702 s each on 8 vCPUs (AMD EPYC).", "PBEsol single point, with a search for lower electronic states, in the DFT code, 3 runs (96 to 97 atoms): 149 to 208 s each on 8 vCPUs (AMD EPYC).", "RPBE single point, with a search for lower electronic states, in the DFT code, 3 runs (96 to 97 atoms): 137 to 259 s each on 8 vCPUs (AMD EPYC, Intel Xeon).", "r²SCAN relaxation (97 atoms): 82 s on 8 vCPUs (AMD EPYC).", "r²SCAN relaxation (325 atoms): 16 s on one H100.", "r²SCAN single point, with a search for lower electronic states, in the DFT code, 2 runs (324 to 325 atoms): 81 to 88 s each on one H100."]}